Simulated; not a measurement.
{"formula": "Ca6Cu3N5", "space_group": "P4_2mc", "property": "band gap", "method": {"name": "HSE06, without phonons or spin–orbit coupling, but for the values that name the coupling", "program": "dft", "known_error": "In our tests on 80 compounds of Cu or Ag, HSE06 missed the measured gap by 0.35 eV on average, and was usually too narrow."}, "structure": {"cell": {"a": 8.186, "c": 6.893}, "sites": [["Ca", "2a", 0, 0, 0], ["Ca", "2c", 0, 0.5, 0.0285], ["Ca", "8f", 0.2663, 0.3007, 0.7223], ["Cu", "2b", 0.5, 0.5, 0.4834], ["Cu", "4d", 0.3555, 0, 0.9435], ["N", "2c", 0, 0.5, 0.6535], ["N", "4d", 0.215, 0, 0.7359], ["N", "4e", 0.2795, 0.5, 0.9958]], "relaxed_in": "r²SCAN", "starting_structure": "a guess, made by putting other elements into another crystal's structure, and relaxing or resizing it with learned potentials"}, "values": {"band_gap_eV": 1.95, "gap_type": "indirect", "valence_top_at": "X", "conduction_bottom_at": "Γ", "least_direct_gap_eV": 2.02, "least_direct_gap_at": "Γ", "band_gap_with_spin_orbit_eV": 1.94}, "ground_state": {"method": "r²SCAN", "program": "dft", "energy_above_hull_meV_per_atom": 12, "band_gap_eV": 1.13, "magnetic_order": "none"}, "notes_on_the_results": {"notes": ["The gap with spin–orbit coupling is HSE06's, less the 0.01 eV that the coupling takes from the gap in r²SCAN on this structure."]}, "run_times": {"this_property": ["HSE06 single point with band energies (28 atoms, 36 k-points, bands at 5 k-points): 75 s on 16 vCPUs (Intel Xeon).", "r²SCAN+SOC single point with band energies (28 atoms, 24 k-points, with a search for the band edges over many further k-points): 2.6 min on 16 vCPUs (AMD EPYC).", "Together these used 62 vCPU-minutes.", "Of these, the runs added for a study of the band edges with spin–orbit coupling (methods run: r²SCAN+SOC) used 42 vCPU-minutes.", "A calculation may also rest on runs that weren't added for it."]}}